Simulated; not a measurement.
{"series": "Adsorption of MoO2Cl2 on hydroxylated amorphous oxides", "what_changes": "the oxide", "about": "These values are gathered from the members' own records, and the series may have further members that aren't given here. A pair of members is compared in the methods that have both. The methods disagree on it if two put it in opposite orders, each by more than any stated margin, and it's otherwise too close to tell if one is within that margin. Signs are counted likewise. A percentage is null where the mean size is within the margin. Agreement between methods doesn't show that they're right.", "quantities": [{"quantity": "adsorption energy, in eV", "methods_and_checks": ["Plane-wave PAW DFT, with one adsorbate in a periodic slab's cell. A learned potential proposed the poses, r²SCAN+rVV10 relaxed the best, and the other functionals took its lowest structure, which they relaxed again on metals and left as it was elsewhere, so another form may be lower in them. Each value is for the lowest structure found in which the adsorbate stays whole, counted from the clean slab and the free adsorbate, and is negative for binding. A member that reacted in every start, or in effect in its lowest structure, is missing. Reactions weren't searched for and no barrier was calculated, so a member with no remark on a lower product may be only metastable too. Members can also differ in their cell, as each one's coverage shows, and unlike surfaces in their slab's thickness and in how fully they're ended."], "members": [{"member": "amorphous InGaZnO₄ with 6.9 OH per nm²", "note": "0.9 per nm²; Mo bonded to the surface's O at 1.91 Å, hydrogen-bonded, with 1 Mo–Cl bond much stretched, with 1 Ga–O and 3 Zn–O bonds of the slab opened; counted from a metastable form of the clean slab; the search also met a lower product of a reaction, at -2.18 eV in r²SCAN+rVV10; its class is unchecked against measurements; its own record has a doubt", "r²SCAN+rVV10": -1.91, "rev-vdW-DF2": -1.36, "RPBE-D3": -1.11, "HSE06-D3": -1.81, "ωB97M-V": -1.79}, {"member": "amorphous HfO₂ with 6.7 OH per nm²", "note": "0.8 per nm²; O bonded to the surface's Hf at 2.21 Å, hydrogen-bonded, reaching below the outermost atoms; its class is unchecked against measurements", "r²SCAN+rVV10": -1.93, "rev-vdW-DF2": -1.51, "RPBE-D3": -1.18, "HSE06-D3": -1.88, "ωB97M-V": -1.87}, {"member": "amorphous Ta₂O₅ with 4.7 OH per nm²", "note": "0.8 per nm²; Mo bonded to the surface's O at 1.91 Å, hydrogen-bonded, with 1 O–H bond of the slab opened; counted from a metastable form of the clean slab; its class is unchecked against measurements", "r²SCAN+rVV10": -1.77, "rev-vdW-DF2": -1.54, "RPBE-D3": -1.47, "HSE06-D3": -1.93, "ωB97M-V": -1.62}], "agreement": {"margin": 0.05, "all methods": {"on_each_member's_sign": {"agree": 3, "disagree": 0}, "on_each_pair's_order": {"agree": 0, "disagree": 2, "too_close_to_tell": 1}}, "rev-vdW-DF2 against r²SCAN+rVV10": {"on_each_member's_sign": {"agree": 3, "disagree": 0}, "on_each_pair's_order": {"agree": 0, "disagree": 1, "too_close_to_tell": 2}, "mean_difference": 0.4, "mean_absolute_difference_as_percent_of_the_mean_size": 21.4, "mean_absolute_difference_in_changes_between_members_as_percent_of_their_mean_size": 200.0}, "RPBE-D3 against r²SCAN+rVV10": {"on_each_member's_sign": {"agree": 3, "disagree": 0}, "on_each_pair's_order": {"agree": 0, "disagree": 2, "too_close_to_tell": 1}, "mean_difference": 0.617, "mean_absolute_difference_as_percent_of_the_mean_size": 33.0, "mean_absolute_difference_in_changes_between_members_as_percent_of_their_mean_size": 312.5}, "HSE06-D3 against r²SCAN+rVV10": {"on_each_member's_sign": {"agree": 3, "disagree": 0}, "on_each_pair's_order": {"agree": 0, "disagree": 1, "too_close_to_tell": 2}, "mean_difference": -0.00333, "mean_absolute_difference_as_percent_of_the_mean_size": 5.5, "mean_absolute_difference_in_changes_between_members_as_percent_of_their_mean_size": 162.5}, "ωB97M-V against r²SCAN+rVV10": {"on_each_member's_sign": {"agree": 3, "disagree": 0}, "on_each_pair's_order": {"agree": 2, "disagree": 0, "too_close_to_tell": 1}, "mean_difference": 0.11, "mean_absolute_difference_as_percent_of_the_mean_size": 5.9, "mean_absolute_difference_in_changes_between_members_as_percent_of_their_mean_size": 56.3}}}]}